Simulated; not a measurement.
{"formula": "Sc2MgAg3", "space_group": "P-3m1", "property": "Bader charges", "method": {"name": "r²SCAN, with Bader's analysis of the density", "program": "our DFT code", "known_error": "In our tests on over 100 crystals, our DFT code's and VASP's mean charges of an element differed by 0.01 e in the median, and by about 0.3 e at most, in perchlorates, where our DFT code's match a calculation with all the electrons."}, "notes": ["Sites are numbered by element in the order of the structure's list, and are given only where an element's atoms differ by 0.05 e or more.", "A Bader charge is not an oxidation state: in a salt it's usually smaller, and in an alloy it also counts how the atoms share the space.", "Our own script averages the atoms' charges, and gives any maximum of the density on a bond between two like atoms of a non-metal or metalloid to those atoms.", "Electrons between the atoms, as in an electride, count as an atom's unless the density has a maximum there."], "values": {"mean_charges_e": {"Sc": 1.55, "Mg": 1.53, "Ag": -1.54}, "charges_of_unlike_sites_e": {"Ag1": -1.59, "Ag2": -1.55, "Ag3": -1.49}, "mean_basin_volumes_Å3": {"Sc": 11.9, "Mg": 6.6, "Ag": 28.4}}, "structure": {"cell": {"a": 4.774, "c": 11.717}, "sites": [["Sc", "1a", 0, 0, 0], ["Sc", "1b", 0, 0, 0.5], ["Sc", "2d", "1/3", "2/3", 0.1718], ["Mg", "2d", "1/3", "2/3", 0.6667], ["Ag", "2c", 0, 0, 0.2508], ["Ag", "2d", "1/3", "2/3", 0.4193], ["Ag", "2d", "1/3", "2/3", 0.9196]], "relaxed_in": "r²SCAN", "starting_structure": "a guess, made by putting other elements into a known structure and scaling its cell"}, "ground_state": {"method": "r²SCAN", "program": "our DFT code", "energy_above_hull_meV_per_atom": 4, "magnetic_order": "none"}, "run_times": {"this_property": ["Our DFT code, r²SCAN single point with Bader charges (12 atoms, 540 k-points): 9 s on 16 vCPUs (Intel Xeon)."]}}